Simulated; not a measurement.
{"formula": "AlB12H12", "space_group": "P-1", "property": "band gap", "method": {"name": "HSE06, without phonons or spin–orbit coupling", "program": "dft", "known_error": "We have no test on such magnets, and in our tests on 44 magnetic insulators of 3d metals HSE06 missed the measured gap by 0.7 eV on average."}, "notes": ["Whether the gap is direct is judged in the zone of the magnetic cell, which is twice as large as the crystal's primitive cell and folds its bands.", "The remaining notes are on the crystal's structure and ground state.", "r²SCAN+rVV10 can choose the wrong magnetic order, or give one to a crystal that really has none."], "caution": "The crystal's structure or ground state is in some doubt; see the notes after the results.", "values": {"band_gap_eV": 2.0, "gap_type": "indirect", "least_direct_gap_eV": 2.04, "sizes_of_the_largest_moments_within_atomic_spheres_μB": {"Al": 0.15}}, "structure": {"cell": {"a": 6.556, "b": 6.985, "c": 10.776, "alpha": 88.06, "beta": 88.62, "gamma": 65.98}, "sites": [["Al", "2i", 0.2294, 0.0482, 0.2536], ["B", "2i", 0.0094, 0.6001, 0.1796], ["B", "2i", 0.0501, 0.0562, 0.6643], ["B", "2i", 0.0686, 0.8231, 0.196], ["B", "2i", 0.0673, 0.6655, 0.33], ["B", "2i", 0.1432, 0.1599, 0.9055], ["B", "2i", 0.1557, 0.4122, 0.6893], ["B", "2i", 0.1823, 0.9431, 0.8087], ["B", "2i", 0.191, 0.1975, 0.5913], ["B", "2i", 0.284, 0.3061, 0.835], ["B", "2i", 0.3415, 0.9551, 0.6758], ["B", "2i", 0.3979, 0.0276, 0.8258], ["B", "2i", 0.4036, 0.1787, 0.6932], ["H", "2i", 0.0355, 0.0344, 0.3966], ["H", "2i", 0.1233, 0.1461, 0.0149], ["H", "2i", 0.1555, 0.571, 0.6457], ["H", "2i", 0.1359, 0.4504, 0.1268], ["H", "2i", 0.1867, 0.7809, 0.8496], ["H", "2i", 0.2101, 0.21, 0.4815], ["H", "2i", 0.2342, 0.5634, 0.3841], ["H", "2i", 0.2436, 0.8229, 0.1522], ["H", "2i", 0.3735, 0.3892, 0.8947], ["H", "2i", 0.4248, 0.8158, 0.3521], ["H", "2i", 0.4355, 0.0828, 0.1173], ["H", "2i", 0.5341, 0.1992, 0.3737]], "relaxed_in": "r²SCAN+rVV10", "starting_structure": "a guess, made by putting other elements into another crystal's structure, and relaxing or resizing it with learned potentials"}, "ground_state": {"method": "r²SCAN+rVV10", "program": "dft", "energy_above_hull_meV_per_atom": 0, "band_gap_eV": 1.71, "magnetic_order": "antiferromagnetic", "kind_of_order_is_decided_in_this_method": false}, "notes_on_the_results": {"notes": ["The remaining notes are on the crystal's structure and ground state.", "Started from a learned potential's guess instead, DFT relaxes the crystal into another form, with space group P-1 and 8.76 Å³ per atom, which is 27 meV per atom lower, and which the energy above the hull doesn't count."]}, "run_times": {"this_property": ["HSE06 single point with band energies (100 atoms, 8 k-points, bands at 6 k-points, spin-polarised): 72 s on 32 vCPUs (AMD EPYC)."]}}